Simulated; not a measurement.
{"material": "P6₄22 TaSi₂(10-10) on F-43m CuBr(110)", "family": "metals on semiconductors and insulators", "design": {"substrate": "CuBr", "film": "TaSi2", "fit": 1}, "method": "One abrupt interface between two stoichiometric slabs in vacuum, at 0 K, with the film strained to the substrate. Indices are on the axes of each space group's standard setting. Each crystal was relaxed beforehand in r²SCAN+rVV10 in VASP. The learned potential PET-MAD ranked its faces and endings, and with D3 chose the arrangement, and but for magnetic metals and some other magnets set the film's thinning and inner displacements and each slab's far face, which DFT holds as they are. r²SCAN+rVV10 in our DFT code (PAW, 480 eV, dipole correction) relaxed up to 6 Å on each side of the interface, and the same atoms of each slab alone, for up to three pairs of endings. The values are those of the pair with the highest work of separation less the cost of its two cuts, which is the potential's less what the bare slabs gain in DFT. Band edges are those of the unstrained bulk crystals in HSE06, plus any spin–orbit shift from r²SCAN in VASP, lined up by the atoms' potentials in each slab's middle, and followed to the interface along any field there.", "check_against_measurements": {"summary": "The barriers were compared with published measurements on 249 pairs, whatever face was measured and with a pair's two barriers related by its measured gap, and were 0.45 eV off for electrons and 0.53 for holes (root mean square), with the largest misses on wide gaps. Their differences between two substrates under one metal beat predicting none, though for electrons only narrowly without the gaps of over 5 eV, but those between two metals on one substrate didn't: they were 0.44 eV off against 0.38, though 70% of those measured at 0.2 eV or more had the right sign. The works were compared with those of 62 pairs, mostly from liquid drops on ceramics or glass and then raised by 28% (the median by which the solid metals' calculated surface energies exceed their liquids' measured surface tensions), and were 0.76 J/m² too high on average, most of all on nitrides, SiC and diamond, and their differences were worse than predicting none (1.04 against 0.54 J/m²). The dipole is unchecked. Where two metals' barriers were calculated to differ by 0.65 eV or more, the measured difference was typically a third of that, so a ranking of metals is the calculation's, and may not hold in real contacts. The 25 electron barriers that were calculated at 0.6 eV or less, with 1.5 eV or more for holes, were 0.5 eV too low on average. About a fifth of the library was added after this comparison: most of its magnets, ordered alloys and semimetals, every crystal of over 24 atoms, and those with Pr, Nd or a noble gas. Eleven electron barriers with those metals, seven of them Cr's, were then 0.77 eV off, or 0.43 without Cr on BN, which was 2.2 eV too low. Three more were stopped unfinished.", "properties": {"electron barrier": {"bar": "missed, with an error in a change of substrate of 0.63 eV, against a bar of 0.40 and 1.31 for predicting no change", "least_change_taken_as_resolved": "0.65 eV"}, "hole barrier": {"bar": "missed, with an error in a change of substrate of 0.80 eV, against a bar of 0.40 and 1.71 for predicting no change", "least_change_taken_as_resolved": "0.8 eV"}}, "failed": {"a barrier's change between two metals on one substrate": "an error of 0.44 eV, against a bar of 0.40 and 0.38 for predicting no change", "work of separation": "an error in a change of 1.04 J/m², against a bar of 0.45 and 0.54 for predicting no change"}}, "known_limit": "Against measurements of liquid metals on crystals with a gap, this method's works of separation did worse than predicting no change. They are those of ideal, clean faces, and can be many times the measured ones, above all on diamond, SiC and nitrides. Our DFT code often warns that a k-mesh, which is shifted off Γ, lacks the crystal's symmetry. For 107 bulk crystals with that warning, the HSE06 gaps were within 0.1 eV of VASP's. Its effect on the slabs is untested.", "warnings": ["Nothing tests how far the two crystals would react in time, or whether this interface could be grown. Other faces, endings or oxygen contents can give very different values."], "caution": "Some of these results are doubtful; see the notes after them.", "substrate": {"formula": "CuBr", "space_group": "F-43m", "lattice_lengths_A": [5.624, 5.624, 5.624], "face": "(110)", "cells_in_the_ending": 1, "outer_planes_before_relaxing": "CuBr, CuBr at 2.0 Å", "on_the_relaxed_bare_face": "each element's outermost atom lies at a depth of 0.0 Å for Br and 1.3 Å for Cu", "hse06_gap_eV": 2.19, "r2scan_rvv10_gap_without_spin_orbit_coupling_eV": 0.88, "spin_orbit_coupling_included": true, "bare_ionisation_energy_eV": 5.91, "bare_electron_affinity_eV": 3.72}, "film": {"formula": "TaSi2", "space_group": "P6_422", "lattice_lengths_A": [4.767, 4.767, 6.553], "face": "(10-10)", "cells_in_the_ending": 1, "outer_planes_before_relaxing": "Ta, Si₂ at 0.7 Å, Si at 1.3 Å, Ta₂ at 2.1 Å", "on_the_relaxed_bare_face": "each element's outermost atom lies at a depth of 0.0 Å for Ta and 0.4 Å for Si", "note": "The lattice lengths are the unstrained crystal's, and the bare levels the strained film's.", "bare_work_function_eV": 3.78}, "fit": "3 cells of TaSi₂(10-10) on 4 of CuBr(110), with [1-21-3] along [1-10], in 89.4 Å² and 177 atoms; the film is strained by −0.9% and −3.7% in the plane and +0.9% along its normal", "values": {"electron_barrier_eV": 1.13, "hole_barrier_eV": 1.06, "work_of_separation_J_per_m2": 1.86, "shortest_distance_across_A": 2.28, "interface_dipole_eV": -1.08}, "standard_errors": {}, "definitions": {"electron_barrier_eV": "The substrate's conduction edge less the Fermi level.", "hole_barrier_eV": "The Fermi level less the substrate's valence edge.", "work_of_separation_J_per_m2": "The energy to part the interface into two relaxed slabs, with the film still strained.", "shortest_distance_across_A": "The shortest distance between an atom of the substrate and one of the film.", "interface_dipole_eV": "How far joining raises the film's levels against the substrate's, from where a common vacuum level puts them."}, "search": ["the learned potential PET-MAD, with D3's dispersion, relaxed 32 placings of 2 pairs of endings, and has a work of separation of 1.94 J/m² for this one", "CuBr ends, before relaxing and in one cell of its face, in CuBr, CuBr at 2.0 Å", "TaSi₂ ends, before relaxing and in one cell of its face, in Ta, Si₂ at 0.7 Å, Si at 1.3 Å, Ta₂ at 2.1 Å", "TaSi₂ is chiral, and the search may have laid it in either hand"], "other_endings": ["in the same DFT with TaSi₂ ending in Si₂, Si at 0.7 Å, Ta₂ at 1.4 Å, Si at 2.2 Å, which ranks 0.75 J/m² behind: electron barrier 1.12 eV, hole barrier 1.07 eV, dipole −0.24 eV and work of separation 1.11 J/m², with a bare work function of 4.60 eV for TaSi₂ and Si–Cu nearest across (its joined cell's furthest atom, of Cu, moved 2.08 Å; less sure, for a rearranged joined cell, a rearranged bare slab and the start of a reaction or of mixing)"], "bonding": "shortest distance across 2.28 Å (Si–Cu, the film's atom first); contacts within 1.17 times their covalent radii and 0.7 Å of both atoms' shortest: Si–Cu 11.2 per nm² at 2.28–2.82 Å, Ta–Br 5.6 per nm² at 2.57–2.99 Å, Ta–Cu 8.9 per nm² at 2.76–3.01 Å", "structure": {"cell_A": [[7.953, 0.0, 0.0], [0.0, 11.247, 0.0], [0.0, 0.0, 50.4]], "symbols": "Cu Br Cu Br Cu Br Cu Br Cu Br Cu Br Cu Br Cu Br Cu Br Cu Br Cu Br Cu Br Cu Br Cu Br Cu Br Cu Br Cu Br Cu Br Cu Br Cu Br Cu Br Cu Br Cu Br Cu Br Cu Br Cu Br Cu Br Cu Br Cu Br Cu Br Cu Br Cu Br Cu Br Cu Br Cu Br Cu Br Cu Br Cu Br Cu Br Cu Br Cu Br Cu Br Cu Br Cu Br Cu Br Cu Br Cu Br Cu Br Si Si Si Ta Ta Si Si Si Ta Si Si Si Ta Ta Si Si Si Ta Si Si Si Ta Ta Si Si Si Ta Si Si Si Ta Ta Si Si Si Ta Si Si Si Ta Ta Si Si Si Ta Si Si Si Ta Ta Si Si Si Ta Si Si Si Ta Ta Si Si Si Ta Si Si Si Ta Ta Si Si Si Ta Si Si Si Ta Ta Si Si Si Ta", "substrate_atoms": 96, "positions_from_the_learned_potential_A": [[2.01, 3.3, 8.78], [0.02, 3.85, 7.51], [0.02, 10.64, 9.56], [2.0, 1.0, 9.66], [1.99, 2.69, 11.34], [0.01, 4.04, 11.76], [0.0, 0.0, 13.59], [1.99, 1.41, 13.59], [1.99, 2.81, 15.58], [0.0, 4.22, 15.58], [0.0, 0.0, 17.57], [1.99, 1.41, 17.57], [1.99, 2.81, 19.56], [0.0, 4.22, 19.56], [0.0, 0.0, 21.54], [1.99, 1.41, 21.54], [1.99, 2.81, 23.53], [0.0, 4.22, 23.53], [0.0, 0.26, 25.33], [2.02, 1.48, 25.5], [1.61, 3.51, 29.62], [0.14, 4.26, 27.76], [7.12, 10.7, 29.63], [1.97, 1.21, 28.92], [2.01, 8.93, 8.78], [0.02, 9.47, 7.51], [0.02, 5.02, 9.56], [2.0, 6.63, 9.66], [1.99, 8.31, 11.34], [0.01, 9.66, 11.76], [0.0, 5.62, 13.59], [1.99, 7.03, 13.59], [1.99, 8.44, 15.58], [0.0, 9.84, 15.58], [0.0, 5.62, 17.57], [1.99, 7.03, 17.57], [1.99, 8.44, 19.56], [0.0, 9.84, 19.56], [0.0, 5.62, 21.54], [1.99, 7.03, 21.54], [1.99, 8.44, 23.53], [0.0, 9.84, 23.53], [0.01, 5.45, 25.62], [1.98, 6.96, 25.54], [1.93, 8.67, 27.18], [7.87, 10.0, 27.33], [0.09, 5.09, 30.74], [1.95, 8.07, 29.54], [5.99, 3.3, 8.78], [4.0, 3.85, 7.51], [3.99, 10.64, 9.56], [5.98, 1.0, 9.66], [5.97, 2.69, 11.34], [3.98, 4.04, 11.76], [3.98, 0.0, 13.59], [5.96, 1.41, 13.59], [5.96, 2.81, 15.58], [3.98, 4.22, 15.58], [3.98, 0.0, 17.57], [5.96, 1.41, 17.57], [5.96, 2.81, 19.56], [3.98, 4.22, 19.56], [3.98, 0.0, 21.54], [5.96, 1.41, 21.54], [5.96, 2.81, 23.53], [3.98, 4.22, 23.53], [3.98, 0.12, 25.47], [5.94, 1.48, 25.44], [6.64, 3.44, 29.65], [4.13, 4.7, 29.03], [4.14, 11.04, 29.69], [5.83, 1.36, 28.76], [5.99, 8.93, 8.78], [4.0, 9.47, 7.51], [3.99, 5.02, 9.56], [5.98, 6.63, 9.66], [5.97, 8.31, 11.34], [3.98, 9.66, 11.76], [3.98, 5.62, 13.59], [5.96, 7.03, 13.59], [5.96, 8.44, 15.58], [3.98, 9.84, 15.58], [3.98, 5.62, 17.57], [5.96, 7.03, 17.57], [5.96, 8.44, 19.56], [3.98, 9.84, 19.56], [3.98, 5.62, 21.54], [5.96, 7.03, 21.54], [5.96, 8.44, 23.53], [3.98, 9.84, 23.53], [4.01, 6.59, 24.21], [6.02, 6.95, 25.56], [6.01, 8.47, 27.45], [4.04, 9.85, 27.42], [2.64, 5.83, 30.65], [6.48, 7.29, 29.56], [6.16, 2.89, 42.88], [7.18, 11.05, 42.89], [2.69, 1.35, 42.38], [5.11, 0.96, 41.64], [0.28, 1.74, 41.64], [1.36, 10.72, 41.03], [6.94, 11.11, 40.22], [6.4, 2.84, 40.21], [0.04, 8.85, 39.57], [5.13, 1.07, 38.93], [0.25, 1.63, 38.93], [1.36, 10.72, 38.29], [6.46, 2.9, 37.52], [6.87, 11.04, 37.53], [0.03, 8.85, 36.79], [0.28, 1.7, 36.1], [5.1, 1.0, 36.1], [1.36, 10.72, 35.46], [6.46, 2.95, 34.8], [6.87, 11.0, 34.79], [2.68, 1.35, 34.14], [5.14, 1.03, 33.41], [0.24, 1.67, 33.37], [1.36, 10.69, 32.5], [6.82, 10.94, 31.91], [6.48, 2.99, 31.94], [0.01, 8.76, 31.4], [0.86, 6.64, 42.88], [1.88, 3.55, 42.89], [5.34, 5.1, 42.38], [7.76, 4.71, 41.64], [2.93, 5.48, 41.64], [4.02, 3.22, 41.03], [1.64, 3.61, 40.22], [1.1, 6.59, 40.21], [2.69, 1.35, 39.57], [7.78, 4.82, 38.93], [2.9, 5.38, 38.93], [4.02, 3.22, 38.29], [1.16, 6.65, 37.52], [1.57, 3.55, 37.53], [2.69, 1.35, 36.78], [2.94, 5.45, 36.13], [7.74, 4.74, 36.12], [4.01, 3.23, 35.46], [1.19, 6.7, 34.84], [1.56, 3.5, 34.81], [5.34, 5.09, 34.17], [7.76, 4.79, 33.47], [2.92, 5.38, 33.44], [4.04, 3.2, 32.48], [1.57, 3.58, 31.96], [1.11, 6.68, 32.24], [2.63, 1.34, 31.4], [3.51, 10.39, 42.88], [4.53, 7.3, 42.89], [0.04, 8.85, 42.38], [2.46, 8.46, 41.64], [5.58, 9.23, 41.64], [6.67, 6.97, 41.03], [4.29, 7.36, 40.22], [3.75, 10.34, 40.21], [5.34, 5.1, 39.57], [2.48, 8.57, 38.93], [5.55, 9.13, 38.93], [6.67, 6.97, 38.29], [3.81, 10.4, 37.52], [4.22, 7.3, 37.53], [5.34, 5.1, 36.8], [5.59, 9.21, 36.11], [2.44, 8.5, 36.12], [6.67, 6.97, 35.49], [3.8, 10.47, 34.8], [4.21, 7.24, 34.82], [0.02, 8.86, 34.16], [2.48, 8.56, 33.45], [5.51, 9.19, 33.44], [6.6, 6.99, 32.71], [4.18, 7.28, 32.09], [3.89, 10.46, 31.9], [5.34, 5.18, 31.38]], "relaxed_positions_A": [[2.01, 3.3, 8.78], [0.02, 3.85, 7.51], [0.02, 10.64, 9.56], [2.0, 1.0, 9.66], [1.99, 2.69, 11.34], [0.01, 4.04, 11.76], [0.0, 0.0, 13.59], [1.99, 1.41, 13.59], [1.99, 2.81, 15.58], [0.0, 4.22, 15.58], [0.0, 0.0, 17.57], [1.99, 1.41, 17.57], [1.99, 2.81, 19.56], [0.0, 4.22, 19.56], [0.0, 0.0, 21.54], [1.99, 1.41, 21.54], [1.99, 2.81, 23.53], [0.0, 4.22, 23.53], [0.02, 0.25, 25.36], [2.04, 1.49, 25.5], [1.56, 3.52, 29.6], [0.09, 4.25, 27.73], [7.13, 10.71, 29.65], [1.98, 1.23, 28.91], [2.01, 8.93, 8.78], [0.02, 9.47, 7.51], [0.02, 5.02, 9.56], [2.0, 6.63, 9.66], [1.99, 8.31, 11.34], [0.01, 9.66, 11.76], [0.0, 5.62, 13.59], [1.99, 7.03, 13.59], [1.99, 8.44, 15.58], [0.0, 9.84, 15.58], [0.0, 5.62, 17.57], [1.99, 7.03, 17.57], [1.99, 8.44, 19.56], [0.0, 9.84, 19.56], [0.0, 5.62, 21.54], [1.99, 7.03, 21.54], [1.99, 8.44, 23.53], [0.0, 9.84, 23.53], [0.01, 5.45, 25.62], [1.98, 6.97, 25.53], [1.93, 8.66, 27.22], [7.88, 9.98, 27.37], [0.07, 5.1, 30.73], [2.01, 7.98, 29.53], [5.99, 3.3, 8.78], [4.0, 3.85, 7.51], [3.99, 10.64, 9.56], [5.98, 1.0, 9.66], [5.97, 2.69, 11.34], [3.98, 4.04, 11.76], [3.98, 0.0, 13.59], [5.96, 1.41, 13.59], [5.96, 2.81, 15.58], [3.98, 4.22, 15.58], [3.98, 0.0, 17.57], [5.96, 1.41, 17.57], [5.96, 2.81, 19.56], [3.98, 4.22, 19.56], [3.98, 0.0, 21.54], [5.96, 1.41, 21.54], [5.96, 2.81, 23.53], [3.98, 4.22, 23.53], [4.01, 0.14, 25.46], [5.96, 1.5, 25.46], [6.6, 3.41, 29.64], [4.15, 4.68, 28.98], [4.03, 10.97, 29.64], [5.8, 1.31, 28.8], [5.99, 8.93, 8.78], [4.0, 9.47, 7.51], [3.99, 5.02, 9.56], [5.98, 6.63, 9.66], [5.97, 8.31, 11.34], [3.98, 9.66, 11.76], [3.98, 5.62, 13.59], [5.96, 7.03, 13.59], [5.96, 8.44, 15.58], [3.98, 9.84, 15.58], [3.98, 5.62, 17.57], [5.96, 7.03, 17.57], [5.96, 8.44, 19.56], [3.98, 9.84, 19.56], [3.98, 5.62, 21.54], [5.96, 7.03, 21.54], [5.96, 8.44, 23.53], [3.98, 9.84, 23.53], [4.0, 6.59, 24.18], [6.01, 6.96, 25.54], [6.02, 8.43, 27.49], [4.06, 9.83, 27.39], [2.62, 5.65, 30.66], [6.5, 7.26, 29.58], [6.15, 2.91, 42.95], [7.17, 11.07, 42.96], [2.68, 1.37, 42.45], [5.1, 0.98, 41.71], [0.27, 1.75, 41.71], [1.36, 10.74, 41.1], [6.93, 11.12, 40.28], [6.39, 2.86, 40.28], [0.03, 8.86, 39.64], [5.12, 1.09, 39.0], [0.24, 1.64, 39.0], [1.36, 10.74, 38.36], [6.45, 2.91, 37.59], [6.86, 11.06, 37.6], [0.03, 8.87, 36.83], [0.27, 1.72, 36.14], [5.1, 1.02, 36.14], [1.36, 10.73, 35.47], [6.46, 2.98, 34.85], [6.85, 11.0, 34.83], [2.68, 1.37, 34.16], [5.15, 1.07, 33.43], [0.22, 1.67, 33.4], [1.35, 10.71, 32.52], [6.83, 10.92, 31.9], [6.51, 3.03, 31.92], [0.02, 8.76, 31.42], [0.85, 6.66, 42.95], [1.87, 3.57, 42.96], [5.33, 5.11, 42.45], [7.75, 4.73, 41.71], [2.92, 5.5, 41.71], [4.01, 3.24, 41.1], [1.63, 3.62, 40.28], [1.09, 6.61, 40.28], [2.68, 1.37, 39.64], [7.77, 4.84, 39.0], [2.89, 5.39, 39.0], [4.01, 3.24, 38.36], [1.15, 6.66, 37.59], [1.56, 3.56, 37.6], [2.68, 1.36, 36.81], [2.92, 5.46, 36.17], [7.75, 4.76, 36.16], [4.0, 3.24, 35.49], [1.18, 6.73, 34.86], [1.54, 3.5, 34.83], [5.33, 5.1, 34.19], [7.74, 4.81, 33.47], [2.91, 5.38, 33.45], [4.02, 3.22, 32.52], [1.53, 3.57, 31.93], [1.16, 6.71, 32.2], [2.64, 1.36, 31.38], [3.5, 10.41, 42.95], [4.52, 7.32, 42.96], [0.03, 8.86, 42.45], [2.45, 8.47, 41.71], [5.57, 9.25, 41.71], [6.66, 6.99, 41.1], [4.28, 7.37, 40.28], [3.74, 10.36, 40.28], [5.33, 5.11, 39.64], [2.47, 8.59, 39.0], [5.55, 9.14, 39.0], [6.66, 6.99, 38.36], [3.8, 10.41, 37.59], [4.21, 7.31, 37.6], [5.33, 5.11, 36.83], [5.57, 9.22, 36.15], [2.45, 8.51, 36.16], [6.66, 6.99, 35.51], [3.81, 10.51, 34.84], [4.2, 7.24, 34.85], [0.02, 8.86, 34.17], [2.49, 8.6, 33.49], [5.5, 9.18, 33.45], [6.62, 7.0, 32.7], [4.16, 7.25, 32.11], [3.92, 10.52, 31.87], [5.33, 5.17, 31.38]], "largest_force_eV_per_A": 0.043}, "notes_on_the_results": {"warnings": ["The joined cell has rearranged, moving an atom of Cu in CuBr by 2.3 Å, and another search could end elsewhere.", "Alone, the slab of CuBr has rearranged, moving an atom of Cu by 1.3 Å. Its bare levels are that slab's, and the work is measured against it."]}, "run_times": ["structure search with the learned potential PET-MAD and D3 (177 atoms): 610 s on 16 vCPUs (AMD EPYC).", "r²SCAN+rVV10 potentials and edges of a bulk crystal in our DFT code (2 atoms): 6 s on 16 vCPUs (AMD EPYC).", "HSE06 band edges of a bulk crystal in our DFT code (2 atoms): 6 s on 16 vCPUs (AMD EPYC).", "r²SCAN+rVV10 relaxation of a slab in our DFT code, 5 runs (81 to 177 atoms): 62 to 719 s each on 16 vCPUs (AMD EPYC, Intel Xeon).", "r²SCAN+rVV10 single point of a slab in our DFT code, 2 runs (177 atoms): 286 to 290 s each on 60 vCPUs (AMD EPYC, Intel Xeon).", "r²SCAN+rVV10 single point of a slab in our DFT code, 3 runs (81 to 96 atoms): 95 to 193 s each on 16 vCPUs (Intel Xeon)."]}